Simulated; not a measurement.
{"formula": "LaPt3B", "space_group": "Imma", "property": "Bader charges", "method": {"name": "r²SCAN, with Bader's analysis of the density", "program": "our DFT code", "known_error": "In our tests on over 100 crystals, our DFT code's and VASP's mean charges of an element differed by 0.01 e in the median, and by about 0.3 e at most, in perchlorates, where our DFT code's match a calculation with all the electrons."}, "notes": ["A Bader charge is not an oxidation state: in a salt it's usually smaller, and in an alloy it also counts how the atoms share the space.", "Our own script averages the atoms' charges, and gives any maximum of the density on a bond between two like atoms of a non-metal or metalloid to those atoms.", "Electrons between the atoms, as in an electride, count as an atom's unless the density has a maximum there.", "The values leave out spin–orbit coupling."], "caution": "The crystal's structure or ground state is in some doubt; see the notes after the results.", "values": {"mean_charges_e": {"La": 1.74, "Pt": -0.66, "B": 0.24}, "mean_basin_volumes_Å3": {"La": 20.7, "Pt": 20.8, "B": 7.0}}, "structure": {"cell": {"a": 5.384, "b": 7.273, "c": 9.201}, "sites": [["La", "4e", 0, 0.25, 0.4336], ["Pt", "4a", 0, 0, 0], ["Pt", "8g", 0.25, 0.5552, 0.25], ["B", "4e", 0, 0.25, 0.8603]], "relaxed_in": "r²SCAN", "starting_structure": "a guess, made by putting other elements into another crystal's structure, and relaxing or resizing it with learned potentials"}, "ground_state": {"method": "r²SCAN", "program": "our DFT code", "energy_above_hull_meV_per_atom": 62, "magnetic_order": "none"}, "notes_on_the_results": {"notes": ["The remaining notes are on the crystal's structure and ground state.", "The crystal lies 62 meV per atom above another structure of this formula, one built by analogy with a form of PrPt₃B, in space group P4mm."]}, "run_times": {"this_property": ["Our DFT code, r²SCAN single point with Bader charges (10 atoms, 576 k-points): 1.9 min on 4 vCPUs (Intel Xeon)."]}}